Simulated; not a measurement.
{"formula": "Ni3O4", "space_group": "Fd-3m", "property": "magnetic ground state among collinear orders", "method": {"name": "r²SCAN", "program": "dft", "known_error": "On oxides and halides that come out as metals without a U in our tests, it told rightly whether a magnet has a net moment or is an antiferromagnet in 25 of 44, and gave moments to 32 of 38 that have no magnetic order. Its competing phases and elements may have used any of our builds. Put on one zero, their energies agreed within 0.13 meV per atom in nine of ten, but about one magnetic run in fifty ended in another state."}, "notes": ["The moments are spins alone, and a site's is that within a sphere whose radius is about 0.4 of its atom's shortest bond.", "A label such as Ni1 counts that element's sites, in the structure's order.", "The polarisation is averaged over about 0.1 eV, and is negative since it favours the spin of the negative moments.", "Without a U, r²SCAN can turn an insulating oxide or halide with moments into a metal.", "r²SCAN can give a metal moments that are too large, or that the real one lacks, and can choose the wrong order."], "caution": "Some of these results are doubtful; see the notes after them.", "values": {"magnetic_order": "ferrimagnetic", "kind_of_order_is_decided_in_this_method": true, "net_moment_μB_per_formula_unit": 0.0, "site_moments_μB": {"Ni1": 1.7, "Ni2": -1.1, "O": 0.11}, "spin_polarisation_at_fermi_level_percent": -100, "whole_band_gap_of_the_insulating_spin_eV": 2.38, "list_of_orders": [{"order": "the ground state's order (spins opposed in none of the Ni2–Ni2 pairs at 2.87 Å and all of the Ni1–Ni2 pairs at 3.36 Å)", "energy_meV_per_magnetic_atom": -286}, {"order": "spins opposed in 2/3 of the Ni2–Ni2 pairs at 2.87 Å and half of the Ni1–Ni2 pairs at 3.36 Å", "energy_meV_per_magnetic_atom": -161}, {"order": "spins opposed in none of the Ni2–Ni2 pairs at 2.87 Å and half of the Ni1–Ni2 pairs at 3.36 Å", "energy_meV_per_magnetic_atom": -154}, {"order": "parallel spins", "energy_meV_per_magnetic_atom": 0}]}, "structure": {"origin_choice": 2, "cell": {"a": 8.111}, "sites": [["Ni", "8a", 0.125, 0.125, 0.125], ["Ni", "16d", 0.5, 0.5, 0.5], ["O", "32e", 0.2583, 0.2583, 0.2583]], "relaxed_in": "r²SCAN", "starting_structure": "a guess, made by putting other elements into another crystal's structure, and relaxing or resizing it with learned potentials"}, "ground_state": {"method": "r²SCAN", "program": "dft", "energy_above_hull_meV_per_atom": 0}, "notes_on_the_results": {"notes": ["By their coarse meshes of k-points, the list's energies can be several meV off.", "The crystal's relaxation began in space group I4_1/amd with 14 atoms in the primitive cell, and ended within 0.03 Å of the higher symmetry of space group Fd-3m.", "Spins are parallel out to 2.87 Å, and opposed in all of the Ni1–Ni2 pairs at 3.36 Å and in none of the Ni1–Ni1 pairs at 3.51 Å.", "This is the lowest state found from 20 collinear starts. The list's distances and energies, per Ni, are from rougher runs with fewer k-points, on one structure close to the final one. With the two compared states relaxed and with the full k-points, this state lies 245 meV per Ni below parallel spins. The list leaves out further states, from −127 up.", "It is a half-metal, with its gap in the spin of the positive moments."]}}